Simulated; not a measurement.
{"series": "Ordered monolayers: R–OH → RO* + ½ H₂; bare NiAl(110); 4.33 molecules per nm²", "what_changes": "the tail", "about": "These values are gathered from the members' own records, and the series may have further members that aren't given here. A pair of members is compared in the methods that have both. The methods disagree on it if two put it in opposite orders, each by more than any stated margin, and it's otherwise too close to tell if one is within that margin. Signs are counted likewise. A percentage is null where the mean size is within the margin. Agreement between methods doesn't show that they're right.", "quantities": [{"quantity": "the energy of the equation, per molecule, in eV", "methods_and_checks": ["Plane-wave PAW DFT in VASP 6.6.1, at 0 K with no vibrations. rev-vdW-DF2 relaxed the structures, and r²SCAN+rVV10, optB88-vdW and BEEF-vdW are single points on those. These calculations missed our marks against measured monolayers, as their changes of work function are off by 69 to 87%, mostly too negative, and their energies are unchecked. A second, harder search of 55 random layers found a packing over 0.1 eV lower for 3 of them, by up to 0.3 eV (16%). It moved their changes of work function, which depend strongly on the packing, by about 0.14 eV (12%) on average, and by up to 1.6 eV."], "members": [{"member": "R = phenyl", "rev-vdW-DF2": -1.19, "r²SCAN+rVV10": -1.15, "optB88-vdW": -1.41, "BEEF-vdW": -0.96}, {"member": "R = octyl", "rev-vdW-DF2": -1.56, "r²SCAN+rVV10": -1.53, "optB88-vdW": -1.91, "BEEF-vdW": -1.24}, {"member": "R = dodecyl", "rev-vdW-DF2": -1.91, "r²SCAN+rVV10": -1.88, "optB88-vdW": -2.4, "BEEF-vdW": -1.52}, {"member": "R = octadecyl", "rev-vdW-DF2": -2.44, "r²SCAN+rVV10": -2.43, "optB88-vdW": -3.14, "BEEF-vdW": -1.9}], "agreement": {"margin": 0.1, "all methods": {"on_each_member's_sign": {"agree": 4, "disagree": 0}, "on_each_pair's_order": {"agree": 6, "disagree": 0}}, "r²SCAN+rVV10 against rev-vdW-DF2": {"on_each_member's_sign": {"agree": 4, "disagree": 0}, "on_each_pair's_order": {"agree": 6, "disagree": 0}, "mean_difference": 0.0275, "mean_absolute_difference_as_percent_of_the_mean_size": 1.5, "mean_absolute_difference_in_changes_between_members_as_percent_of_their_mean_size": 2.2}, "optB88-vdW against rev-vdW-DF2": {"on_each_member's_sign": {"agree": 4, "disagree": 0}, "on_each_pair's_order": {"agree": 6, "disagree": 0}, "mean_difference": -0.44, "mean_absolute_difference_as_percent_of_the_mean_size": 24.8, "mean_absolute_difference_in_changes_between_members_as_percent_of_their_mean_size": 38.5}, "BEEF-vdW against rev-vdW-DF2": {"on_each_member's_sign": {"agree": 4, "disagree": 0}, "on_each_pair's_order": {"agree": 6, "disagree": 0}, "mean_difference": 0.37, "mean_absolute_difference_as_percent_of_the_mean_size": 20.8, "mean_absolute_difference_in_changes_between_members_as_percent_of_their_mean_size": 24.4}}}, {"quantity": "the change of work function, in eV", "methods_and_checks": ["Plane-wave PAW DFT in VASP 6.6.1, at 0 K with no vibrations. rev-vdW-DF2 relaxed the structures, and r²SCAN+rVV10, optB88-vdW and BEEF-vdW are single points on those. These calculations missed our marks against measured monolayers, as their changes of work function are off by 69 to 87%, mostly too negative, and their energies are unchecked. A second, harder search of 55 random layers found a packing over 0.1 eV lower for 3 of them, by up to 0.3 eV (16%). It moved their changes of work function, which depend strongly on the packing, by about 0.14 eV (12%) on average, and by up to 1.6 eV."], "members": [{"member": "R = phenyl", "rev-vdW-DF2": -1.35, "r²SCAN+rVV10": -1.45, "optB88-vdW": -1.35, "BEEF-vdW": -1.27}, {"member": "R = octyl", "rev-vdW-DF2": -1.92, "r²SCAN+rVV10": -2.02, "optB88-vdW": -1.9, "BEEF-vdW": -1.86}, {"member": "R = dodecyl", "rev-vdW-DF2": -1.9, "r²SCAN+rVV10": -1.99, "optB88-vdW": -1.89, "BEEF-vdW": -1.83}, {"member": "R = octadecyl", "rev-vdW-DF2": -1.92, "r²SCAN+rVV10": -2.02, "optB88-vdW": -1.9, "BEEF-vdW": -1.86}], "agreement": {"margin": 0.3, "all methods": {"on_each_member's_sign": {"agree": 4, "disagree": 0}, "on_each_pair's_order": {"agree": 3, "disagree": 0, "too_close_to_tell": 3}}, "r²SCAN+rVV10 against rev-vdW-DF2": {"on_each_member's_sign": {"agree": 4, "disagree": 0}, "on_each_pair's_order": {"agree": 3, "disagree": 0, "too_close_to_tell": 3}, "mean_difference": -0.0975, "mean_absolute_difference_as_percent_of_the_mean_size": 5.5, "mean_absolute_difference_in_changes_between_members_as_percent_of_their_mean_size": null}, "optB88-vdW against rev-vdW-DF2": {"on_each_member's_sign": {"agree": 4, "disagree": 0}, "on_each_pair's_order": {"agree": 3, "disagree": 0, "too_close_to_tell": 3}, "mean_difference": 0.0125, "mean_absolute_difference_as_percent_of_the_mean_size": 0.7, "mean_absolute_difference_in_changes_between_members_as_percent_of_their_mean_size": null}, "BEEF-vdW against rev-vdW-DF2": {"on_each_member's_sign": {"agree": 4, "disagree": 0}, "on_each_pair's_order": {"agree": 3, "disagree": 0, "too_close_to_tell": 3}, "mean_difference": 0.0675, "mean_absolute_difference_as_percent_of_the_mean_size": 3.8, "mean_absolute_difference_in_changes_between_members_as_percent_of_their_mean_size": null}}}]}